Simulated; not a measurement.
{"series": "Pairs of a vacancy of Si with a defect on a site of Ge in SiGe ordered as zinc blende, at the charge -1", "what_changes": "the partner", "about": "These values are gathered from the members' own records, and the series may have further members that aren't given here. A pair of members is compared in the methods that have both. The methods disagree on it if two put it in opposite orders, each by more than any stated margin, and it's otherwise too close to tell if one is within that margin. Signs are counted likewise. A percentage is null where the mean size is within the margin. Agreement between methods doesn't show that they're right.", "quantities": [{"quantity": "the relaxation volume with the Fermi level tied to the valence band's edge, in Å³", "methods_and_checks": ["Plane-wave PAW DFT, from supercells' stresses, with each method on its own lattice. Against measurements, and as a share of their mean size, HSE06 missed the volumes of 12 dopants in Si, Ge, GaAs and diamond by 20% on average, the pressure shifts of 16 levels in Si, Ge, GaAs and InP by 19%, and the traceless dipoles of 6 defects in Si and diamond by 26%, with every clear sign right. Most of those levels' shifts are largely the band's own. No other host was checked, and so no oxide or nitride."], "members": [{"member": "B on a site of Ge", "HSE06": -23.3, "DD-r²SCAN": -22.6, "r²SCAN": -23.1}, {"member": "P on a site of Ge", "HSE06": -17.8, "DD-r²SCAN": -16.8, "r²SCAN": -17.1}, {"member": "Sn on a site of Ge", "HSE06": -11.7, "DD-r²SCAN": -11.2, "r²SCAN": -11.4}, {"member": "a vacancy of Ge", "HSE06": -34.8, "HSEsol": -36.6}], "agreement": {"margin": 0.7, "all methods": {"on_each_member's_sign": {"agree": 4, "disagree": 0}, "on_each_pair's_order": {"agree": 3, "disagree": 0}}, "DD-r²SCAN against HSE06": {"on_each_member's_sign": {"agree": 3, "disagree": 0}, "on_each_pair's_order": {"agree": 3, "disagree": 0}, "mean_difference": 0.733, "mean_absolute_difference_as_percent_of_the_mean_size": 4.2, "mean_absolute_difference_in_changes_between_members_as_percent_of_their_mean_size": 4.3}, "r²SCAN against HSE06": {"on_each_member's_sign": {"agree": 3, "disagree": 0}, "on_each_pair's_order": {"agree": 3, "disagree": 0}, "mean_difference": 0.4, "mean_absolute_difference_as_percent_of_the_mean_size": 2.3, "mean_absolute_difference_in_changes_between_members_as_percent_of_their_mean_size": 4.3}}}]}